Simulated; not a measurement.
{"formula": "Ra3Sb2S8", "space_group": "P-3m1", "property": "band gap", "method": {"name": "HSE06, without phonons or spin–orbit coupling, but for the values that name the coupling", "program": "dft", "known_error": "In our tests on 150 semiconductors to which it gave 1 to 4 eV, HSE06 missed the measured gap by 0.3 eV on average, and was up to about 1 eV too narrow in ionic ones."}, "notes": ["The change that spin–orbit coupling makes to the gap is from HSE06 made self-consistent with it.", "The remaining notes are on the crystal's structure and ground state.", "Nearly all the compounds of Ra from which the hull is built are copies of like elements' compounds, so a missing competing phase is likelier than usual."], "values": {"band_gap_eV": 2.47, "gap_type": "direct", "valence_top_at": "A", "conduction_bottom_at": "A", "least_direct_gap_eV": 2.47, "band_gap_with_spin_orbit_eV": 2.46, "gap_type_with_spin_orbit": "indirect, but nearly direct", "least_direct_gap_with_spin_orbit_eV": 2.48}, "structure": {"cell": {"a": 6.97, "c": 9.173}, "sites": [["Ra", "1a", 0, 0, 0], ["Ra", "2d", "1/3", "2/3", 0.3807], ["Sb", "2d", "1/3", "2/3", 0.7925], ["S", "2d", "1/3", "2/3", 0.0437], ["S", "6i", 0.1581, 0.8419, 0.6871]], "relaxed_in": "r²SCAN+rVV10", "starting_structure": "a guess, made by putting other elements into another crystal's structure, with its cell estimated from like compounds, by learned potentials and a fit to DFT's volumes"}, "ground_state": {"method": "r²SCAN+rVV10", "program": "dft", "energy_above_hull_meV_per_atom": 30, "band_gap_eV": 1.78, "band_gap_with_spin_orbit_eV": 1.79, "magnetic_order": "none"}, "notes_on_the_results": {"notes": ["The valence bands are as high at Γ, to within 0.01 eV."]}, "run_times": {"this_property": ["HSE06 single point with band energies (13 atoms, 36 k-points, bands at 2 k-points): 32 s on 32 vCPUs (Intel Xeon).", "HSE06 single point (13 atoms, 18 k-points): 14 s on 16 vCPUs (Intel Xeon).", "HSE06+SOC single point (13 atoms, 18 k-points): 3.0 min on 32 vCPUs (Intel Xeon).", "Together these used 1.9 vCPU-hours."]}}